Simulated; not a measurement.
{"material": "Fd-3m ZrW₂(110) on R-3c LaAlO₃(10-14)", "family": "metals on semiconductors and insulators", "design": {"substrate": "LaAlO3", "film": "ZrW2", "fit": 1}, "method": "One abrupt interface between two stoichiometric slabs in vacuum, at 0 K, with the film strained to the substrate. Each crystal was relaxed beforehand in r²SCAN+rVV10 in VASP. The learned potential PET-MAD ranked its faces and endings, and with D3 chose the arrangement, and but for a ferromagnet set the film's thinning and inner displacements and each slab's far face, which DFT holds as they are. r²SCAN+rVV10 in our DFT code (PAW, 480 eV, dipole correction) relaxed up to 6 Å on each side of the interface, and the same atoms of each slab alone, for up to three pairs of endings. The values are those of the pair with the highest work of separation less what its two cuts cost in the potential. Band edges are those of the unstrained bulk crystals in HSE06, plus any spin–orbit shift from r²SCAN in VASP, lined up by the atoms' potentials in each slab's middle, and followed to the interface along any field there.", "check_against_measurements": {"summary": "The barriers were compared with published measurements on 249 pairs, whatever face was measured and with a pair's two barriers related by its measured gap, and were 0.45 eV off for electrons and 0.53 for holes (root mean square), with the largest misses on wide gaps. Their differences between two substrates under one metal beat predicting none, though for electrons only narrowly without the gaps of over 5 eV, but those between two metals on one substrate didn't: they were 0.44 eV off against 0.38, though 70% of those measured at 0.2 eV or more had the right sign. The works were compared with those of 62 pairs, mostly from liquid drops on ceramics or glass and then raised by 28% (the median by which the solid metals' calculated surface energies exceed their liquids' measured surface tensions), and were 0.76 J/m² too high on average, most of all on nitrides, SiC and diamond, and their differences were worse than predicting none (1.04 against 0.54 J/m²). The dipole is unchecked. Where two metals' barriers were calculated to differ by 0.65 eV or more, the measured difference was typically a third of that, so a ranking of metals is the calculation's, and may not hold in real contacts. The 25 electron barriers that were calculated at 0.6 eV or less, with 1.5 eV or more for holes, were 0.5 eV too low on average. About a fifth of the library was added after this comparison: most of its magnets, ordered alloys and semimetals, every crystal of over 24 atoms, and those with Pr, Nd or a noble gas. Eleven electron barriers with those metals, seven of them Cr's, were then 0.77 eV off, or 0.43 without Cr on BN, which was 2.2 eV too low. Three more were stopped unfinished.", "properties": {"electron barrier": {"bar": "missed, with an error in a change of substrate of 0.63 eV, against a bar of 0.40 and 1.31 for predicting no change", "least_change_taken_as_resolved": "0.65 eV"}, "hole barrier": {"bar": "missed, with an error in a change of substrate of 0.80 eV, against a bar of 0.40 and 1.71 for predicting no change", "least_change_taken_as_resolved": "0.8 eV"}}, "failed": {"a barrier's change between two metals on one substrate": "an error of 0.44 eV, against a bar of 0.40 and 0.38 for predicting no change", "work of separation": "an error in a change of 1.04 J/m², against a bar of 0.45 and 0.54 for predicting no change"}}, "warnings": ["Nothing tests whether the two crystals would react, or whether this interface could be grown. Other faces, endings or oxygen contents can give very different values."], "caution": "Some of these results are doubtful; see the notes after them.", "substrate": {"formula": "LaAlO3", "space_group": "R-3c", "lattice_lengths_A": [5.35, 5.35, 13.066], "face": "(10-14)", "cells_in_the_ending": 1, "outer_planes_before_relaxing": "O₂, La₂Al₂O₂ at 1.4 Å, O₄ at 2.7 Å", "hse06_gap_eV": 5.24, "spin_orbit_coupling_included": true, "bare_ionisation_energy_eV": 7.46, "bare_electron_affinity_eV": 2.21}, "film": {"formula": "ZrW2", "space_group": "Fd-3m", "lattice_lengths_A": [7.607, 7.607, 7.607], "face": "(110)", "cells_in_the_ending": 1, "outer_planes_before_relaxing": "W, Zr₂W₂ at 1.3 Å, W₂ at 2.7 Å", "bare_work_function_eV": 4.15}, "fit": "1 cell of ZrW₂(110) on 1 of LaAlO₃(10-14), with [1-10] along [1-210], in 40.4 Å² and 100 atoms; the film is strained by −0.5% and −0.6% in the plane and +0.5% along its normal", "values": {"electron_barrier_eV": 1.14, "hole_barrier_eV": 4.11, "work_of_separation_J_per_m2": 2.6, "shortest_distance_across_A": 2.03, "interface_dipole_eV": 0.8}, "standard_errors": {"work_of_separation_J_per_m2": 0.14, "electron_barrier_eV": 0.08, "hole_barrier_eV": 0.08, "interface_dipole_eV": 0.13, "shortest_distance_across_A": 0.04}, "definitions": {"electron_barrier_eV": "The substrate's conduction edge less the Fermi level.", "hole_barrier_eV": "The Fermi level less the substrate's valence edge.", "work_of_separation_J_per_m2": "The energy to part the interface into two relaxed slabs, with the film still strained.", "shortest_distance_across_A": "The shortest distance between an atom of the substrate and one of the film.", "interface_dipole_eV": "How far joining raises the film's levels against the substrate's, from where a common vacuum level puts them.", "standard_errors": "Rough allowances for tied endings, a field in a slab or charge in r²SCAN's bands. They aren't statistical, and leave out the method's own error."}, "search": ["the learned potential PET-MAD, with D3's dispersion, relaxed 96 placings of 9 pairs of endings, and has a work of separation of 2.60 J/m² for this one", "LaAlO₃ ends, before relaxing and in one cell of its face, in O₂, La₂Al₂O₂ at 1.4 Å, O₄ at 2.7 Å", "ZrW₂ ends, before relaxing and in one cell of its face, in W, Zr₂W₂ at 1.3 Å, W₂ at 2.7 Å"], "other_endings": ["in the same DFT with LaAlO₃ ending in O₂, La₂Al₂O₂ at 1.3 Å, O₄ at 2.6 Å, which ranks 0.05 J/m² behind: electron barrier 0.97 eV, hole barrier 4.27 eV, dipole +0.88 eV and work of separation 2.39 J/m²", "in the same DFT with LaAlO₃ ending in O₂, La₂Al₂O₂ at 1.3 Å, O₄ at 2.6 Å and ZrW₂ ending in Zr₂W₂, W₂ at 1.3 Å, Zr₂W₂ at 2.7 Å, which ranks 0.10 J/m² behind: electron barrier 1.27 eV, hole barrier 3.98 eV, dipole +0.55 eV and work of separation 2.32 J/m²", "another pair of endings ties with the first, in this ranking or in the potential's alone, so its values could have come first"], "bonding": "shortest distance across 2.03 Å (W–O, the film's atom first); contacts within 1.17 times their covalent radii and 0.7 Å of both atoms' shortest: W–O 7.4 per nm² at 2.03–2.22 Å, Zr–O 4.9 per nm² at 2.24–2.36 Å, W–Al 2.5 per nm² at 2.67 Å, W–La 7.4 per nm² at 3.79–4.04 Å", "structure": {"cell_A": [[5.35, 0.0, 0.0], [0.0, 7.558, 0.0], [0.0, 0.0, 46.08]], "symbols": "O O La La Al Al O O O O O O La La Al Al O O O O O O La La Al Al O O O O O O La La Al Al O O O O O O La La Al Al O O O O O O La La Al Al O O O O O O La La Al Al O O O O W Zr Zr W W W W Zr Zr W W W W Zr Zr W W W W Zr Zr W W W W Zr Zr W W W", "substrate_atoms": 70, "positions_from_the_learned_potential_A": [[4.33, 3.74, 7.05], [4.32, 7.54, 7.1], [5.27, 5.64, 8.02], [5.29, 1.87, 8.05], [2.84, 3.74, 8.14], [2.82, 7.55, 8.17], [2.6, 5.64, 8.02], [2.48, 1.87, 7.96], [1.25, 7.49, 9.24], [3.93, 3.67, 9.57], [1.31, 3.79, 9.32], [3.87, 0.05, 9.64], [2.65, 1.88, 10.8], [2.65, 5.63, 10.76], [0.01, 7.54, 10.76], [5.34, 3.75, 10.76], [0.13, 1.86, 10.78], [5.26, 5.65, 10.74], [4.01, 3.67, 12.11], [1.43, 7.44, 12.0], [4.12, 0.06, 12.22], [1.33, 3.85, 12.1], [5.35, 5.65, 13.44], [5.35, 1.87, 13.44], [2.67, 3.76, 13.44], [2.67, 7.54, 13.44], [2.83, 5.65, 13.44], [2.52, 1.87, 13.44], [1.26, 7.43, 14.7], [4.09, 3.65, 14.7], [1.41, 3.87, 14.85], [3.94, 0.09, 14.85], [2.67, 1.88, 16.1], [2.67, 5.65, 16.1], [5.35, 7.54, 16.1], [5.35, 3.76, 16.1], [0.15, 1.88, 16.1], [5.2, 5.65, 16.1], [3.94, 3.66, 17.36], [1.41, 7.44, 17.36], [4.09, 0.1, 17.52], [1.26, 3.87, 17.52], [5.35, 5.66, 18.77], [5.35, 1.88, 18.77], [2.67, 3.77, 18.77], [2.67, 7.55, 18.77], [2.83, 5.66, 18.77], [2.52, 1.88, 18.77], [1.29, 7.45, 20.08], [4.1, 3.71, 20.02], [1.44, 3.87, 20.24], [3.94, 0.05, 20.19], [2.66, 1.89, 21.38], [2.68, 5.67, 21.38], [0.0, 0.03, 21.46], [5.32, 3.74, 21.47], [0.11, 1.89, 21.38], [5.28, 5.66, 21.5], [3.82, 3.68, 22.61], [1.37, 7.56, 22.78], [4.08, 0.14, 22.85], [1.17, 3.74, 23.03], [5.31, 5.62, 24.04], [0.01, 1.85, 24.42], [2.69, 3.71, 24.12], [2.7, 0.08, 24.02], [2.73, 5.68, 24.01], [2.54, 1.86, 24.32], [4.25, 3.73, 25.1], [4.0, 7.5, 25.52], [2.69, 5.91, 39.03], [2.69, 1.12, 37.86], [0.02, 6.78, 37.84], [1.33, 4.0, 37.96], [4.05, 4.0, 37.95], [0.02, 2.14, 36.72], [2.7, 5.92, 36.56], [0.02, 4.94, 35.28], [2.69, 3.07, 35.3], [4.04, 0.27, 35.27], [1.34, 0.27, 35.27], [2.69, 5.92, 33.91], [0.02, 2.14, 33.91], [2.69, 1.19, 32.57], [0.01, 6.86, 32.57], [1.35, 4.02, 32.57], [4.03, 4.02, 32.57], [0.02, 2.14, 31.2], [2.69, 5.92, 31.23], [0.01, 4.95, 29.87], [2.7, 3.06, 29.85], [4.03, 0.28, 29.85], [1.34, 0.29, 29.86], [2.68, 5.91, 28.63], [0.01, 2.15, 28.37], [2.69, 1.17, 27.12], [5.33, 6.86, 27.23], [1.34, 4.01, 27.24], [4.06, 3.98, 27.08], [2.48, 5.99, 26.1]], "relaxed_positions_A": [[4.33, 3.74, 7.05], [4.32, 7.54, 7.1], [5.27, 5.64, 8.02], [5.29, 1.87, 8.05], [2.84, 3.74, 8.14], [2.82, 7.55, 8.17], [2.6, 5.64, 8.02], [2.48, 1.87, 7.96], [1.25, 7.49, 9.24], [3.93, 3.67, 9.57], [1.31, 3.79, 9.32], [3.87, 0.05, 9.64], [2.65, 1.88, 10.8], [2.65, 5.63, 10.76], [0.01, 7.54, 10.76], [5.34, 3.75, 10.76], [0.13, 1.86, 10.78], [5.26, 5.65, 10.74], [4.01, 3.67, 12.11], [1.43, 7.44, 12.0], [4.12, 0.06, 12.22], [1.33, 3.85, 12.1], [5.35, 5.65, 13.44], [5.35, 1.87, 13.44], [2.67, 3.76, 13.44], [2.67, 7.54, 13.44], [2.83, 5.65, 13.44], [2.52, 1.87, 13.44], [1.26, 7.43, 14.7], [4.09, 3.65, 14.7], [1.41, 3.87, 14.85], [3.94, 0.09, 14.85], [2.67, 1.88, 16.1], [2.67, 5.65, 16.1], [5.35, 7.54, 16.1], [5.35, 3.76, 16.1], [0.15, 1.88, 16.1], [5.2, 5.65, 16.1], [3.94, 3.66, 17.36], [1.41, 7.44, 17.36], [4.09, 0.1, 17.52], [1.26, 3.87, 17.52], [5.35, 5.66, 18.77], [5.35, 1.88, 18.77], [2.67, 3.77, 18.77], [2.67, 7.55, 18.77], [2.83, 5.66, 18.77], [2.52, 1.88, 18.77], [1.27, 7.44, 20.04], [4.12, 3.71, 20.0], [1.45, 3.89, 20.23], [3.93, 0.06, 20.19], [2.66, 1.9, 21.42], [2.68, 5.67, 21.41], [0.01, 0.03, 21.46], [5.33, 3.74, 21.47], [0.15, 1.89, 21.35], [5.25, 5.66, 21.49], [3.83, 3.66, 22.6], [1.42, 7.54, 22.74], [4.12, 0.18, 22.87], [1.19, 3.78, 23.0], [5.32, 5.63, 24.08], [0.03, 1.83, 24.46], [2.71, 3.73, 24.1], [2.73, 0.09, 24.01], [2.82, 5.69, 23.99], [2.53, 1.88, 24.27], [4.25, 3.72, 25.13], [3.9, 7.56, 25.58], [2.61, 5.93, 39.09], [2.61, 1.14, 37.92], [-0.06, 6.81, 37.91], [1.25, 4.02, 38.02], [3.97, 4.02, 38.02], [-0.06, 2.16, 36.78], [2.61, 5.94, 36.62], [-0.06, 4.97, 35.34], [2.61, 3.1, 35.36], [3.96, 0.29, 35.33], [1.26, 0.29, 35.34], [2.61, 5.94, 33.97], [-0.06, 2.16, 33.98], [2.61, 1.21, 32.63], [-0.07, 6.88, 32.63], [1.27, 4.05, 32.63], [3.95, 4.05, 32.63], [-0.07, 2.16, 31.27], [2.61, 5.93, 31.29], [-0.08, 4.98, 29.93], [2.62, 3.08, 29.91], [3.94, 0.29, 29.9], [1.26, 0.29, 29.92], [2.6, 5.93, 28.66], [-0.08, 2.18, 28.47], [2.62, 1.2, 27.16], [5.22, 6.87, 27.26], [1.3, 4.06, 27.26], [3.98, 3.99, 27.13], [2.39, 6.0, 26.09]], "largest_force_eV_per_A": 0.075}, "notes_on_the_results": {"known_limit": "An outer plane is only partly filled on LaAlO₃(10-14) (which keeps O₂ of a plane of O₄). Such a face's bare levels may be far from a real surface's, and so may the line-up where the crystals hardly bond. Against measurements of liquid metals on crystals with a gap, this method's works of separation did worse than predicting no change. They are those of ideal, clean faces, and can be many times the measured ones, above all on diamond, SiC and nitrides. Where a line on other endings gives only their values, their warnings weren't printed. Such an ending may have a field, charge in its bands, next to no gap or rearranged atoms, as about half of those in a test of junctions did."}, "run_times": ["structure search with the learned potential PET-MAD and D3 (100 atoms): 502 s on 16 vCPUs (Intel Xeon).", "r²SCAN+rVV10 potentials and edges of a bulk crystal in our DFT code (10 atoms): 9 s on 16 vCPUs (Intel Xeon).", "HSE06 band edges of a bulk crystal in our DFT code (10 atoms): 6 s on 16 vCPUs (AMD EPYC).", "r²SCAN+rVV10 relaxation of a slab in our DFT code, 7 runs (30 to 100 atoms): 46 to 394 s each on 16 vCPUs (AMD EPYC, Intel Xeon).", "r²SCAN+rVV10 single point of a slab in our DFT code, 7 runs (30 to 100 atoms): 27 to 163 s each on 16 vCPUs (AMD EPYC, Intel Xeon)."]}